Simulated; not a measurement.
{"formula": "Ba2InAsS5", "space_group": "Cmc2_1", "property": "Raman spectrum", "method": {"name": "harmonic modes at Γ, from force constants by displacements in r²SCAN+rVV10, and Born charges and Raman tensors by perturbation theory in r²SCAN, with Placzek's formula for a powder's areas at 532 nm and 300 K, off resonance", "program": "The DFT code, with our own scripts for the modes, their symmetries and their areas", "known_error": "In our tests on 40 insulators, half of 110 measured Raman lines were met within 1.4%, and nine in ten within 7%; none of those crystals had an imaginary mode at Γ."}, "notes": ["Strongest means of largest area. Widths aren't calculated, and a narrow line may stand taller.", "A mode whose frequency is imaginary or zero has no Raman strength.", "Only a few kinds of bond are examined in naming a mode's motion, so it may also stretch others.", "A negative frequency is an imaginary one.", "Stability away from Γ wasn't calculated.", "The remaining notes are on the crystal's structure and ground state.", "The gap in r²SCAN+rVV10 is typically 20 to 30% too narrow, by our tests."], "caution": "Some of these results are doubtful; see the notes after them.", "values": {"lines_allowed_by_symmetry": 51, "strongest_line_cm-1": null, "strongest_line_percent_of_area": null, "strongest_line_efficiency_1e-9_per_cm_per_sr": null, "total_efficiency_1e-9_per_cm_per_sr": null, "lines": [{"frequency_cm-1": -151, "symmetry": "B1", "area_percent_of_strongest": null, "kinetic_energy_and_motion": "As 56%, S 44%; stretches As–S"}, {"frequency_cm-1": -140, "symmetry": "A2", "area_percent_of_strongest": null, "kinetic_energy_and_motion": "As 64%, S 35%; stretches As–S"}, {"frequency_cm-1": 49, "symmetry": "A1", "area_percent_of_strongest": null, "kinetic_energy_and_motion": "Ba 68%, S 24%"}, {"frequency_cm-1": 52, "symmetry": "A1", "area_percent_of_strongest": null, "kinetic_energy_and_motion": "In 51%, Ba 21%, S 18%"}, {"frequency_cm-1": 59, "symmetry": "A2", "area_percent_of_strongest": null, "kinetic_energy_and_motion": "In 68%, S 21%"}, {"frequency_cm-1": 60, "symmetry": "B2", "area_percent_of_strongest": null, "kinetic_energy_and_motion": "Ba 79%"}, {"frequency_cm-1": 61, "symmetry": "A2", "area_percent_of_strongest": null, "kinetic_energy_and_motion": "Ba 82%"}, {"frequency_cm-1": 67, "symmetry": "B1", "area_percent_of_strongest": null, "kinetic_energy_and_motion": "In 59%, Ba 26%"}, {"frequency_cm-1": 69, "symmetry": "B2", "area_percent_of_strongest": null, "kinetic_energy_and_motion": "In 44%, Ba 31%, S 17%"}, {"frequency_cm-1": 73, "symmetry": "A1", "area_percent_of_strongest": null, "kinetic_energy_and_motion": "Ba 56%, In 27%"}, {"frequency_cm-1": 76, "symmetry": "A2", "area_percent_of_strongest": null, "kinetic_energy_and_motion": "Ba 92%"}, {"frequency_cm-1": 81, "symmetry": "B1", "area_percent_of_strongest": null, "kinetic_energy_and_motion": "Ba 97%"}, {"frequency_cm-1": 87, "symmetry": "B2", "area_percent_of_strongest": null, "kinetic_energy_and_motion": "Ba 42%, As 22%, S 21%"}, {"frequency_cm-1": 88, "symmetry": "A1", "area_percent_of_strongest": null, "kinetic_energy_and_motion": "Ba 44%, In 22%, S 20%"}, {"frequency_cm-1": 94, "symmetry": "B2", "area_percent_of_strongest": null, "kinetic_energy_and_motion": "In 44%, Ba 40%"}, {"frequency_cm-1": 95, "symmetry": "B1", "area_percent_of_strongest": null, "kinetic_energy_and_motion": "S 50%, As 27%, Ba 19%"}, {"frequency_cm-1": 98, "symmetry": "A1", "area_percent_of_strongest": null, "kinetic_energy_and_motion": "S 44%, Ba 33%, As 18%"}, {"frequency_cm-1": 98, "symmetry": "B2", "area_percent_of_strongest": null, "kinetic_energy_and_motion": "Ba 71%"}, {"frequency_cm-1": 99, "symmetry": "A2", "area_percent_of_strongest": null, "kinetic_energy_and_motion": "S 62%, As 24%"}, {"frequency_cm-1": 110, "symmetry": "B2", "area_percent_of_strongest": null, "kinetic_energy_and_motion": "As 47%, S 33%"}, {"frequency_cm-1": 118, "symmetry": "A1", "area_percent_of_strongest": null, "kinetic_energy_and_motion": "Ba 66%, S 27%"}, {"frequency_cm-1": 121, "symmetry": "A1", "area_percent_of_strongest": null, "kinetic_energy_and_motion": "As 29%, Ba 28%, In 22%"}, {"frequency_cm-1": 130, "symmetry": "B2", "area_percent_of_strongest": null, "kinetic_energy_and_motion": "Ba 43%, As 28%, S 26%"}, {"frequency_cm-1": 148, "symmetry": "B2", "area_percent_of_strongest": null, "kinetic_energy_and_motion": "S 71%, Ba 18%"}, {"frequency_cm-1": 149, "symmetry": "A1", "area_percent_of_strongest": null, "kinetic_energy_and_motion": "S 75%"}, {"frequency_cm-1": 166, "symmetry": "A1", "area_percent_of_strongest": null, "kinetic_energy_and_motion": "S 59%, As 30%"}, {"frequency_cm-1": 171, "symmetry": "B2", "area_percent_of_strongest": null, "kinetic_energy_and_motion": "S 86%"}, {"frequency_cm-1": 181, "symmetry": "B1", "area_percent_of_strongest": null, "kinetic_energy_and_motion": "S 96%"}, {"frequency_cm-1": 182, "symmetry": "A2", "area_percent_of_strongest": null, "kinetic_energy_and_motion": "S 95%"}, {"frequency_cm-1": 183, "symmetry": "A2", "area_percent_of_strongest": null, "kinetic_energy_and_motion": "S 92%"}, {"frequency_cm-1": 185, "symmetry": "B1", "area_percent_of_strongest": null, "kinetic_energy_and_motion": "S 86%"}, {"frequency_cm-1": 187, "symmetry": "A1", "area_percent_of_strongest": null, "kinetic_energy_and_motion": "S 79%"}, {"frequency_cm-1": 192, "symmetry": "B2", "area_percent_of_strongest": null, "kinetic_energy_and_motion": "S 93%"}, {"frequency_cm-1": 197, "symmetry": "A2", "area_percent_of_strongest": null, "kinetic_energy_and_motion": "S 95%"}, {"frequency_cm-1": 200, "symmetry": "B1", "area_percent_of_strongest": null, "kinetic_energy_and_motion": "S 99%"}, {"frequency_cm-1": 219, "symmetry": "A1", "area_percent_of_strongest": null, "kinetic_energy_and_motion": "S 82%"}, {"frequency_cm-1": 220, "symmetry": "B2", "area_percent_of_strongest": null, "kinetic_energy_and_motion": "S 89%"}, {"frequency_cm-1": 237, "symmetry": "A1", "area_percent_of_strongest": null, "kinetic_energy_and_motion": "S 95%"}, {"frequency_cm-1": 237, "symmetry": "B2", "area_percent_of_strongest": null, "kinetic_energy_and_motion": "S 82%, As 15%"}, {"frequency_cm-1": 242, "symmetry": "A1", "area_percent_of_strongest": null, "kinetic_energy_and_motion": "S 91%; stretches As–S"}, {"frequency_cm-1": 256, "symmetry": "B2", "area_percent_of_strongest": null, "kinetic_energy_and_motion": "S 94%"}, {"frequency_cm-1": 279, "symmetry": "A1", "area_percent_of_strongest": null, "kinetic_energy_and_motion": "S 85%"}, {"frequency_cm-1": 284, "symmetry": "B2", "area_percent_of_strongest": null, "kinetic_energy_and_motion": "S 90%"}, {"frequency_cm-1": 287, "symmetry": "A1", "area_percent_of_strongest": null, "kinetic_energy_and_motion": "S 81%, In 17%"}, {"frequency_cm-1": 289, "symmetry": "B2", "area_percent_of_strongest": null, "kinetic_energy_and_motion": "S 84%"}, {"frequency_cm-1": 306, "symmetry": "B1", "area_percent_of_strongest": null, "kinetic_energy_and_motion": "S 83%, In 17%"}, {"frequency_cm-1": 307, "symmetry": "A2", "area_percent_of_strongest": null, "kinetic_energy_and_motion": "S 83%, In 17%"}, {"frequency_cm-1": 323, "symmetry": "A1", "area_percent_of_strongest": null, "kinetic_energy_and_motion": "S 89%"}, {"frequency_cm-1": 340, "symmetry": "B2", "area_percent_of_strongest": null, "kinetic_energy_and_motion": "S 80%, In 18%"}, {"frequency_cm-1": 363, "symmetry": "A1", "area_percent_of_strongest": null, "kinetic_energy_and_motion": "S 73%, As 27%; stretches As–S"}, {"frequency_cm-1": 366, "symmetry": "B2", "area_percent_of_strongest": null, "kinetic_energy_and_motion": "S 73%, As 26%; stretches As–S"}], "optical_modes_by_where_symmetry_allows_them": {"Raman": "9A2", "Raman and infrared": "17A1 + 8B1 + 17B2"}, "mean_electronic_permittivity": 6.6}, "structure": {"cell": {"a": 4.073, "b": 18.028, "c": 12.615}, "sites": [["Ba", "4a", 0, 0.114, 0], ["Ba", "4a", 0, 0.1327, 0.3904], ["As", "4a", 0, 0.2243, 0.6716], ["In", "4a", 0, 0.4357, 0.2366], ["S", "4a", 0, 0.0431, 0.6294], ["S", "4a", 0, 0.2836, 0.0458], ["S", "4a", 0, 0.3082, 0.3194], ["S", "4a", 0, 0.3475, 0.6921], ["S", "4a", 0, 0.4974, 0.905]], "relaxed_in": "r²SCAN+rVV10", "starting_structure": "a guess, made by putting other elements into a known structure and scaling its cell"}, "ground_state": {"method": "r²SCAN+rVV10", "program": "dft", "energy_above_hull_meV_per_atom": 50, "magnetic_order": "none"}, "notes_on_the_results": {"notes": ["Its lines under 50 cm⁻¹ aren't counted among the strongest, in the shares or in the efficiencies. They lie close to the laser's own line, and their areas go nearly as the inverse square of an unsure frequency. As calculated, and in percent of the strongest line above 50 cm⁻¹, the area is 9 at 49 cm⁻¹.", "By the unsettled areas, the line of largest area above 50 cm⁻¹, at 363 cm⁻¹ and of symmetry A1, has an efficiency of 593 × 10⁻⁹ per cm and steradian, and 14% of the area of all the transverse lines above 50 cm⁻¹. Together, they have 4375 × 10⁻⁹ per cm and steradian.", "The line at 279 cm⁻¹ is 75% as strong as the strongest, so the calculation's error could make them change places.", "No strongest line or area counts as a value, since the structure is unstable as calculated.", "In the vibration at 363 cm⁻¹, with the largest move of an atom taken as 0.1 Å, the first-order changes of length include 0.00 to +0.14 Å for As–S (2.24 to 2.59 Å long, and changing most at 2.24) and −0.02 to 0.00 Å for Ba–S (3.11 to 3.42 Å long, and changing most at 3.25).", "For the three strongest lines above 50 cm⁻¹ by the unsettled areas, the sites with at least 15% of the kinetic energy are: S4 (69%) and As (27%) in the A1 line at 363 cm⁻¹; S1 (59%) and S3 (23%) in the A1 line at 279 cm⁻¹; S5 (76%) in the A1 line at 323 cm⁻¹. An element's sites are numbered in the structure's order.", "With a least direct gap of only 2.04 eV in r²SCAN+rVV10, the Raman strengths are rough, and in our test a gap of 1.2 eV gave ZnO the wrong strongest line. They grow fast as a gap narrows, so any error in the gap shows in them, and a laser of 2.33 eV that is near the real gap, or above it, gives other strengths, by resonance.", "An imaginary frequency means that in r²SCAN+rVV10 the crystal would distort along that vibration. Moving the atoms along the vibration at 151i cm⁻¹ would lower the space group to Cc.", "Polar modes are given at their transverse frequencies, with only the Raman area that is scattered within about 15 cm⁻¹ of those. Their longitudinal and oblique waves scatter at other frequencies, up to 381 cm⁻¹, and are left out of the lines, the total and the shares."]}, "run_times": {"this_property": ["r²SCAN+rVV10 finite-difference Γ-point phonons with their ground state (18 atoms, 40 k-points): 6.2 min on 16 vCPUs (Intel Xeon).", "r²SCAN DFPT permittivity and Born charges with their ground state (18 atoms, 40 k-points, further k-points of its own for the field's response): 66 s on 16 vCPUs (Intel Xeon).", "r²SCAN DFPT Raman tensors and χ⁽²⁾ with their ground state (18 atoms, 20 k-points, 160-point k-mesh for the density and further k-points of its own for the field's response): 8.6 min on 16 vCPUs (Intel Xeon).", "Together these used 4.2 vCPU-hours."]}}